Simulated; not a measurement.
{"formula": "CaY3Al2", "space_group": "Pmma", "property": "orbital make-up of the electronic states", "method": {"name": "r²SCAN, with Löwdin's projections of the states", "program": "our DFT code", "known_error": "In our tests on 61 crystals, our DFT code and VASP agreed within 0.05 eV on a centre and 1 point on a share nine times in ten, but another choice of orbitals often changes a share by 10 to 60% of itself, and typically moves a centre by 0.1 eV, or by 0.3 for an early metal's d and 0.7 for a metal's p."}, "notes": ["Our DFT code projects the states on free atoms' orbitals, made orthogonal by Löwdin's method, and our own script averages over energy, so counts and shares are approximate.", "A shell's centre is the mean energy of the middle 80% of its filled states, over all its element's atoms, and its marks are the means around their 10% and 90% points. Its count includes its share of the bonds, so a formally empty shell has one too.", "Energies are from the Fermi level, and states are counted down to −17 eV. A shell may have gaps between its marks, so its centre is a mean and needn't be a level. Weight in a distant band can pull a mark far out, and the centre too.", "Densities of states are of both spins, and are converged to about 5%, except beside narrow peaks and in dips. Those at the Fermi level are averaged over about 0.1 eV, so beside a steep edge they take in its tail.", "The rest of the states lies in shells that aren't named, such as most elements' outer s, or in no orbital, as between the atoms. Most metals' empty p shells aren't projected on, so their neighbours' counts and shares take in part of that weight.", "The empty d shell of Ca is projected on for the shares, and not for the counts.", "The d shells of Ca and Y are wide enough to take in part of the neighbours' states, so their weight in the filled states and at the Fermi level can be too high."], "caution": "The crystal's structure or ground state is in some doubt; see the notes after the results.", "values": {"filled_shells": {"Y 4d": {"electrons_per_atom": 2.1, "centre_eV": -1.44, "lower_mark_eV": -4.1, "upper_mark_eV": -0.3}, "Al 3p": {"electrons_per_atom": 2.7, "centre_eV": -1.52, "lower_mark_eV": -2.9, "upper_mark_eV": -0.6}}, "states_at_the_fermi_level_per_eV_per_atom": 0.64, "mean_states_per_eV_per_atom_in_ranges_from_the_fermi_level": {"−1.5 to 0 eV": 0.86, "−0.3 to 0 eV": 0.52, "0 to 0.3 eV": 0.77, "0 to 1.5 eV": 0.84}, "shares_at_the_fermi_level_percent": {"Y 4d": 75, "Al 3p": 12, "Ca 3d": 5, "the rest": 8}, "states_at_the_fermi_level_per_eV_per_atom_of_its_element": {"Ca 3d": 0.21, "Y 4d": 0.95, "Al 3p": 0.23}}, "structure": {"cell": {"a": 6.702, "b": 5.283, "c": 9.161}, "sites": [["Ca", "2a", 0, 0, 0], ["Y", "2d", 0, 0.5, 0.5], ["Y", "2e", 0.25, 0, 0.3312], ["Y", "2f", 0.25, 0.5, 0.8342], ["Al", "2e", 0.25, 0, 0.6618], ["Al", "2f", 0.25, 0.5, 0.1716]], "relaxed_in": "r²SCAN", "starting_structure": "a guess, made by putting other elements into a known structure and scaling its cell"}, "ground_state": {"method": "r²SCAN", "program": "our DFT code", "energy_above_hull_meV_per_atom": 28, "magnetic_order": "antiferromagnetic", "kind_of_order_is_decided_in_this_method": false}, "notes_on_the_results": {"notes": ["Within 1.5 eV of the Fermi level the density of states, per eV and atom and averaged over about 0.1 eV, is highest (1.59) at −0.85 eV. It stays above half of that from −1.53 to −0.63 eV, which reaches beyond those 1.5 eV. Within 1.5 eV of the Fermi level it is lowest (0.31) at −0.35 eV.", "The remaining notes are on the crystal's structure and ground state.", "The crystal's relaxation began in space group Pmc2_1 with 12 atoms in the primitive cell, and ended within 0.03 Å of the higher symmetry of space group Pmma.", "The magnetic order is undecided, since the lowest states are too close to rank with confidence. DFT often gives a metal weak moments that the real one lacks, so this one's may not be real."]}, "run_times": {"this_property": ["Our DFT code, r²SCAN single point with density of states, 2 runs (24 atoms, 126 k-points, 520-point k-mesh for the density of states, spin-polarised): 8.5 to 9.8 min each on 16 vCPUs (AMD EPYC).", "Of these, the runs added for the analysis of the shells (methods run: r²SCAN) used 2.6 vCPU-hours.", "Of these, the runs added for the analysis of the Fermi level (methods run: r²SCAN) used 2.3 vCPU-hours.", "A calculation may also rest on runs that weren't added for it."]}}